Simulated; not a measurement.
{"reaction": "Ta(NH2)F4 + NH3 → Ta(NH2)2F3 + HF", "what": "Protolysis in the gas: the NH2 of NH3 takes the place of F on Ta, and that leaves with its H.", "about": "One reaction of two uncharged molecules in the gas. The first is a precursor for atomic layer or chemical vapour deposition, a fragment of one or the product of its earlier exchanges, and the other a co-reactant, etchant, by-product or radical that it may meet. Such reactions run where doses overlap, and are only analogues of those on a surface. The reaction was listed by rule, so the same pair may react faster in another way, and its molecules may never have been made. Each is taken as a monomer, though some, such as BH3 and many of Al's, dimerise. Formulas show which atoms are joined, and no multiple bonds.", "method": {"program": "PySCF 2.15.1, in Gaussian basis sets with density fitting. Elements beyond Kr have scalar-relativistic core potentials, and lighter ones no relativity.", "search": "The learned potential OrbMol-v2 searched each molecule's shapes, conformers and spins. It sought the path from random guesses with the bonds half made, and by drawing the free molecules together, and followed each saddle down on both sides. Isomers of one complex are taken to interconvert freely.", "structures": "The lowest few forms of each molecule and the lowest path's saddles were relaxed in ωB97X-D3(BJ), in def2-TZVP with def2-SVP on C and H. So were that path's intermediates, and the reactants' complex and the deepest one where the potential binds them by over 34 kJ/mol, in one whole spin. That functional also gave the harmonic vibrations (by finite differences), the dipoles, the Mayer bond orders and the Hirshfeld charges, whose free atoms are spherical, spin-restricted Hartree–Fock ones.", "energies": "Single points on those structures in def2-TZVPD, with no counterpoise correction. ωB97M-V is the main method, and each molecule has the spin that is lowest in it. Open shells are unrestricted, and so is a singlet saddle, pair's complex or molecule with a partly filled d shell, where ωB97X-D3(BJ) finds that lower. Those states were tested for stability only in that functional, from which the others start. The d⁰ molecules of Cr, Ru and Os were tested too, unless a doubt says otherwise, but are taken as open shells only where all four functionals prefer that by 8 kJ/mol or more, since exact exchange favours it. Other singlet molecules are restricted and untested. r²SCAN has no exact exchange, and usually puts barriers too low. Spin–orbit coupling is left out, but for the levels of free O, OH and halogen atoms, which are from separate first-order PBE0 runs in our DFT code.", "CCSD(T)": "On restricted Hartree–Fock orbitals with a frozen core, in def2-TZVPP, plus MP2's change on going to def2-QZVPP. It isn't extrapolated to a complete basis. Transition metals' outer s and p shells, and the d shells of Ga to Br and In to I, are correlated in these valence bases with no counterpoise correction, which overbinds their saddles and complexes (by up to 26 kJ/mol, or 39%, in a few tests in MP2).", "thermal_terms": "Ideal gases at 1 bar, of rigid rotors with unscaled harmonic vibrations, each in one conformer. The entropy of modes under about 100 cm⁻¹ is damped by Grimme's formula. All the methods share these terms.", "rates": "Transition-state theory from the free reactants over each saddle, with Eckart's tunnelling. That is in series with their meeting, as hard spheres 5 Å across, and with the products' parting, by detailed balance with such a meeting (or for a single product, with its falling apart at kT/h). They're forward rates, in the limit of high pressure, with any complex in a steady state. An error of 10 kJ/mol changes one eightfold at 300 °C. The shared entropies' error can be tenfold too, and isn't in the spread."}, "known_errors": ["Against measurements on small molecules, ωB97M-V missed three of our five marks. Its reaction enthalpies are off by 7 kJ/mol on average (8%) in 27 cases with no transition metal, which passed, and by 20 (24%) in 14 with one, which missed. Its 16 rates of abstraction are off threefold on average, which passed. Its 12 other rates are off twentyfold, and their changes between like cases by 106%, which missed. The worst are its only two of transition metals: Ti(NMe2)4 with NH3 is ten million times too slow, for no known reason, and Fe(CO)4 with H2, which changes spin, 20,000 times too fast. Its 20 activation energies are off by 7 kJ/mol (42%), which missed. In that order CCSD(T), which lacks that Ti case, is off by 6%, 16%, elevenfold, eightfold and 21%. Four more cases have no calculated rate. Nearly all the rates are of silanes and germanes, and none is of Mo, W, Ru, Rh or Ir, nor of an exchange between centres, a silylation, an addition to an oxo or a transfer of O.", "In 47 random cases with a rate, most of them small, a separate search from other random starts gave one over ten times higher in 1 (2%), by 300,000 times, and over ten times lower in 2.", "DFT refines only the potential's lowest saddle for a stage, unless that fails. "], "molecules": {"Ta(NH2)F4": {"spin": "singlet", "reacting_bonds": ["Ta–F 1.88 Å, order 1.00"], "charges_e": ["Ta +0.95"], "dipole_D": 2.53, "symmetry_number": 2}, "NH3": {"spin": "singlet", "reacting_bonds": ["H–N 1.01 Å, order 1.00"], "dipole_D": 1.7, "symmetry_number": 3}, "Ta(NH2)2F3": {"spin": "singlet", "reacting_bonds": ["Ta–N 1.97 Å, order 1.19"], "charges_e": ["Ta +0.88"], "dipole_D": 2.74, "symmetry_number": 2}, "HF": {"spin": "singlet", "reacting_bonds": ["H–F 0.93 Å, order 0.97"], "dipole_D": 1.9, "symmetry_number": 1}}, "reaction_enthalpy_at_298_K_kJ_mol": {"ωB97M-V": 73.5, "PW6B95-D3(BJ)": 75.0, "PBE0-D3(BJ)": 72.3, "r²SCAN-D4": 82.2, "CCSD(T)": 68.4, "range": "13.8 kJ/mol, 19% of their mean size", "signs": "agree"}, "of_which_zero_point_kJ_mol": -5.4, "reaction_entropy_at_298_K_J_mol_K": -6.7, "ωB97M-V_reaction_free_energy_at_1_bar_kJ_mol": {"100 °C": 75.8, "200 °C": 76.0, "300 °C": 75.9, "400 °C": 75.6}, "paths": [{"whole_spin": "singlet", "tries": 224, "path": "The lowest that one search found. A lower one may exist.", "another_search": "Those tries were in two searches, of which the other gave a path that DFT didn't confirm whole.", "stages": [{"no_barrier": "On the potential the free products can fall together into the reactants' complex with no barrier. ωB97X-D3(BJ) single points at 18 places on that approach, from +0 to -192 kJ/mol over those molecules in their lowest spins, show none over 4 kJ/mol, though one between two of them wouldn't show, and that functional and basis tend to bind more than ωB97M-V does."}], "lowest_complexes_found": [{"what": "the reactants' complex", "enthalpy_over_the_free_reactants_at_298_K_kJ_mol": {"ωB97M-V": -101.0, "PW6B95-D3(BJ)": -96.2, "PBE0-D3(BJ)": -96.9, "r²SCAN-D4": -99.0, "range": "4.8 kJ/mol, 5% of their mean size", "signs": "agree"}, "entropy_at_298_K_J_mol_K": -134.8, "parting": ["Ta–F 1.91 Å, order 0.97", "H–N 1.02 Å, order 0.97"], "forming": ["Ta–N 2.37 Å, order 0.37", "H–F 2.50 Å, order 0.00"], "charge_on_the_first_reactants_atoms_e": -0.28}]}], "rates": {"no_saddle": "The methods enter only by the reaction's free energy, so their agreement says nothing of the rate's error.", "°C": [100, 200, 300, 400], "log10_rate_constant_cm3_per_molecule_and_s": {"ωB97M-V": [-19.9, -17.6, -16.1, -15.0], "PW6B95-D3(BJ)": [-20.1, -17.8, -16.3, -15.1], "PBE0-D3(BJ)": [-19.7, -17.5, -16.0, -14.9], "r²SCAN-D4": [-21.1, -18.6, -16.9, -15.7], "CCSD(T)": [-19.2, -17.1, -15.7, -14.6], "range": [1.9, 1.5, 1.2, 1.1]}, "ωB97M-V_log10_chance_per_collision": [-10.6, -8.4, -6.9, -5.9], "ωB97M-V_limited_at_300_°C_by": "the products' parting, so this is only a ceiling, and the need to line up can make the real rate far lower"}, "run_times": ["search over shapes, conformers and spins, with the learned potential OrbMol-v2, 4 runs (2 to 10 atoms): 12 to 35 s each on 4 vCPUs (AMD EPYC).", "ωB97X-D3(BJ) relaxations and vibrations, and single points in four functionals, in PySCF, 2 runs (8 to 10 atoms): 289 to 480 s each on 8 vCPUs (Intel Xeon).", "ωB97X-D3(BJ) relaxations and vibrations, and single points in four functionals, in PySCF, 2 runs (2 to 4 atoms): 10 to 16 s each on 4 vCPUs (AMD EPYC).", "search for a reaction's path, with the learned potential OrbMol-v2, 2 runs (12 atoms): 386 to 485 s each on 16 vCPUs (AMD EPYC, Intel Xeon).", "ωB97X-D3(BJ) saddle search and vibrations, and single points in four functionals, in PySCF (12 atoms): 6,052 s on 8 vCPUs (Intel Xeon).", "ωB97X-D3(BJ) relaxation of a complex, its vibrations, and single points in four functionals, in PySCF, 2 runs (12 atoms): 898 to 1,249 s each on 8 vCPUs (AMD EPYC).", "ωB97X-D3(BJ) single points along a path, in PySCF (12 atoms): 312 s on 8 vCPUs (AMD EPYC).", "CCSD(T) in a triple-zeta basis, and MP2 in that and a quadruple-zeta one, in PySCF (8 atoms): 904 s on 8 vCPUs (Intel Xeon).", "CCSD(T) in a triple-zeta basis, and MP2 in that and a quadruple-zeta one, in PySCF, 2 runs (2 to 4 atoms): 4 to 8 s each on 4 vCPUs (AMD EPYC).", "CCSD(T) in a triple-zeta basis, and MP2 in that and a quadruple-zeta one, in PySCF (10 atoms): 2,633 s on 16 vCPUs (AMD EPYC)."]}